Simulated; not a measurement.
{"formula": "V3Ge5", "space_group": "Pnna", "property": "orbital make-up of the electronic states", "method": {"name": "r²SCAN, with Löwdin's projections of the states", "program": "our DFT code", "known_error": "In our tests on 61 crystals, our DFT code and VASP agreed within 0.05 eV on a centre and 1 point on a share nine times in ten, but another choice of orbitals often changes a share by 10 to 60% of itself, and typically moves a centre by 0.1 eV, or by 0.3 for an early metal's d and 0.7 for a metal's p."}, "notes": ["Our DFT code projects the states on free atoms' orbitals, made orthogonal by Löwdin's method, and our own script averages over energy, so counts and shares are approximate.", "A shell's centre is the mean energy of the middle 80% of its filled states, over all its element's atoms, and its marks are the means around their 10% and 90% points. Its count includes its share of the bonds, so a formally empty shell has one too.", "Energies are from the Fermi level, and states are counted down to −17 eV. A shell may have gaps between its marks, so its centre is a mean and needn't be a level. Weight in a distant band can pull a mark far out, and the centre too.", "Densities of states are of both spins, and are converged to about 5%, except beside narrow peaks and in dips. Those at the Fermi level are averaged over about 0.1 eV, so beside a steep edge they take in its tail.", "The rest of the states lies in shells that aren't named, such as most elements' outer s, or in no orbital, as between the atoms. Most metals' empty p shells aren't projected on, so their neighbours' counts and shares take in part of that weight."], "caution": "The crystal's structure or ground state is in some doubt; see the notes after the results.", "values": {"filled_shells": {"V 3d": {"electrons_per_atom": 4.0, "centre_eV": -1.42, "lower_mark_eV": -4.6, "upper_mark_eV": -0.3}, "Ge 4s": {"electrons_per_atom": 1.5, "centre_eV": -8.09, "lower_mark_eV": -11.0, "upper_mark_eV": -3.4}, "Ge 4p": {"electrons_per_atom": 2.7, "centre_eV": -3.06, "lower_mark_eV": -8.2, "upper_mark_eV": -0.8}}, "states_at_the_fermi_level_per_eV_per_atom": 0.41, "mean_states_per_eV_per_atom_in_ranges_from_the_fermi_level": {"−1.5 to 0 eV": 0.95, "−0.3 to 0 eV": 0.64, "0 to 0.3 eV": 0.33, "0 to 1.5 eV": 0.53}, "shares_at_the_fermi_level_percent": {"V 3d": 76, "Ge 4p": 19, "Ge 4s": 2, "the rest": 3}, "states_at_the_fermi_level_per_eV_per_atom_of_its_element": {"V 3d": 0.83, "Ge 4s": 0.01, "Ge 4p": 0.13}}, "structure": {"cell": {"a": 5.891, "b": 5.856, "c": 14.446}, "sites": [["V", "4c", 0.25, 0, 0.0395], ["V", "4c", 0.25, 0, 0.3804], ["V", "4c", 0.25, 0, 0.7061], ["Ge", "4d", 0.0893, 0.25, 0.25], ["Ge", "8e", 0.0436, 0.1571, 0.8528], ["Ge", "8e", 0.0862, 0.6838, 0.9504]], "relaxed_in": "r²SCAN", "starting_structure": "a guess, made by putting other elements into another crystal's structure, and relaxing or resizing it with learned potentials"}, "ground_state": {"method": "r²SCAN", "program": "our DFT code", "energy_above_hull_meV_per_atom": 128, "magnetic_order": "ferrimagnetic", "kind_of_order_is_decided_in_this_method": false}, "notes_on_the_results": {"notes": ["Within 1.5 eV of the Fermi level the density of states, per eV and atom and averaged over about 0.1 eV, is highest (1.06) at −1.10 eV. It stays above half of that from −2.53 to −0.08 eV, which reaches beyond those 1.5 eV. Within 1.5 eV of the Fermi level it is lowest (0.26) at +0.30 eV.", "The remaining notes are on the crystal's structure and ground state.", "The crystal's relaxation began in space group P-4n2 with 32 atoms in the primitive cell, and didn't keep that symmetry.", "The magnetic order is undecided, since the lowest states are too close to rank with confidence. Only some starts reach its moments, and DFT often gives such a metal moments that the real one lacks, so this one's may not be real."]}, "run_times": {"this_property": ["Our DFT code, r²SCAN single point with density of states (32 atoms, 108 k-points, 605-point k-mesh for the density of states, spin-polarised): 23 min on 16 vCPUs (Intel Xeon)."]}}